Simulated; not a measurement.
{"material": "amorphous Si₄₅Ta₃₃Al₂₂ oxide", "family": "silicate, aluminate and oxynitride glasses", "design": {"Al": 22, "Mg": 0, "Sr": 0, "La": 0, "Y": 0, "Sc": 0, "Ta": 33, "Ti": 0, "nitrogen": 0}, "nominal_atomic_percent": {"Si": 14.73, "Ta": 10.8, "Al": 7.2, "O": 67.27}, "method": "One small cell of this glass, which a learned potential quenched from the melt. r²SCAN in the DFT code relaxed the atoms without spin, in a cell whose volume the potential had set, and HSE06 was run on the result. A gap lies between a cell's highest filled and lowest empty levels at Γ, so tail and defect states count. The formation energy is from the elements' crystals and O₂ and N₂ molecules, with no correction. The quench is many orders of magnitude faster than any real melt's, and the glass has no hydrogen or pores, so a deposited film may be denser or lighter. This composition may crystallise or unmix when it is really melted.", "check_against_measurements": "None of these values has been checked against measurements.", "atoms_in_the_cell": {"Al": 5, "O": 52, "Si": 11, "Ta": 9}, "shows_crystalline_order": false, "formation_energy_ev_per_atom": -2.946, "r2scan_gap_ev": 3.27, "hse06_gap_ev": 4.391, "relaxation": {"converged": true, "steps": 11, "energy_change_ev": -0.269, "largest_force_left_ev_per_angstrom": 0.056}, "structure_from_the_learned_potential": {"cubic_cell_side_angstrom": 10.604, "positions_angstrom": {"Al": [[7.549, 4.187, 2.497], [4.679, 7.417, 7.048], [9.248, 6.914, 2.462], [0.792, 1.29, 7.18], [7.627, 8.11, 7.424]], "O": [[5.694, 2.157, 5.63], [3.239, 4.043, 6.694], [6.062, 8.357, 6.873], [4.836, 1.639, 0.418], [0.717, 8.139, 7.254], [3.524, 8.572, 7.824], [3.253, 3.719, 1.728], [4.635, 0.404, 7.193], [0.099, 7.027, 3.46], [3.349, 0.241, 9.435], [2.894, 2.905, 9.403], [7.307, 3.727, 4.142], [5.132, 2.522, 3.153], [8.274, 9.409, 8.401], [6.187, 7.351, 0.308], [10.074, 3.112, 0.131], [0.919, 2.835, 6.488], [1.537, 1.313, 0.649], [8.941, 5.18, 2.169], [4.117, 6.875, 5.476], [3.339, 6.221, 2.97], [7.047, 10.349, 1.655], [5.061, 8.147, 3.226], [7.342, 1.152, 3.794], [1.109, 8.741, 1.83], [7.646, 6.684, 8.457], [0.255, 9.435, 4.392], [2.505, 8.361, 4.014], [8.758, 8.144, 6.056], [5.303, 2.854, 8.076], [1.08, 5.529, 6.67], [5.094, 5.944, 8.132], [6.042, 4.838, 1.907], [6.133, 10.515, 9.521], [5.125, 4.443, 10.156], [1.285, 7.783, 9.891], [7.91, 4.919, 10.377], [7.299, 2.569, 1.581], [0.866, 5.128, 1.383], [2.08, 0.107, 7.013], [0.823, 1.33, 8.95], [7.777, 7.833, 2.562], [4.684, 9.537, 0.851], [7.177, 1.103, 7.521], [10.308, 9.789, 10.584], [10.429, 5.593, 9.199], [8.579, 1.058, 9.737], [1.738, 4.226, 4.421], [2.681, 5.623, 8.891], [9.354, 1.03, 1.915], [9.825, 7.2, 0.786], [10.007, 0.374, 6.673]], "Si": [[7.585, 0.185, 8.794], [4.85, 0.141, 10.44], [7.756, 1.095, 2.224], [3.823, 7.417, 4.009], [2.207, 1.522, 9.819], [5.707, 1.61, 7.122], [1.715, 4.153, 6.083], [6.374, 2.42, 4.226], [1.015, 8.374, 3.406], [3.393, 10.16, 7.725], [0.328, 8.378, 0.432]], "Ta": [[5.087, 3.294, 1.382], [9.795, 4.927, 0.256], [10.172, 1.104, 0.189], [6.22, 8.6, 1.802], [1.175, 6.574, 8.346], [6.467, 5.955, 9.688], [2.139, 4.846, 2.685], [10.235, 9.213, 6.171], [3.983, 4.206, 8.454]]}}, "structure_relaxed_by_dft": {"cubic_cell_side_angstrom": 10.604, "positions_angstrom": {"Al": [[7.547, 4.192, 2.483], [4.724, 7.41, 7.034], [9.294, 6.886, 2.468], [0.814, 1.18, 7.189], [7.624, 8.133, 7.434]], "O": [[5.734, 2.221, 5.645], [3.167, 4.024, 6.728], [6.135, 8.247, 6.687], [4.701, 1.64, 0.568], [0.924, 8.019, 7.022], [3.682, 8.59, 7.886], [3.207, 3.82, 1.844], [4.708, 0.385, 7.168], [0.248, 6.952, 3.381], [3.386, 0.275, 9.442], [2.859, 2.95, 9.428], [7.354, 3.758, 4.138], [5.152, 2.59, 3.193], [8.139, 9.412, 8.487], [6.204, 7.34, 0.377], [10.073, 3.128, 0.138], [0.926, 2.674, 6.379], [1.532, 1.308, 0.659], [8.957, 5.166, 2.166], [4.021, 6.917, 5.497], [3.262, 6.326, 2.983], [7.075, 10.328, 1.686], [5.087, 8.161, 3.278], [7.329, 1.173, 3.793], [1.207, 8.69, 1.719], [7.56, 6.746, 8.544], [0.154, 9.389, 4.191], [2.517, 8.487, 4.003], [8.864, 8.122, 6.161], [5.25, 2.852, 8.056], [0.938, 5.353, 6.715], [5.095, 5.922, 8.151], [6.032, 4.847, 1.926], [6.119, 0.112, 9.569], [5.08, 4.432, 10.197], [1.146, 7.81, 9.739], [7.897, 4.899, 10.395], [7.236, 2.574, 1.59], [0.852, 5.134, 1.334], [2.143, 0.053, 7.035], [0.839, 1.329, 8.957], [7.812, 7.814, 2.594], [4.74, 9.527, 0.859], [7.219, 1.15, 7.51], [10.29, 9.807, 0.024], [10.34, 5.572, 9.175], [8.627, 1.085, 9.723], [1.69, 4.257, 4.421], [2.632, 5.661, 8.815], [9.332, 1.066, 1.903], [9.816, 7.216, 0.791], [10.076, 0.172, 6.717]], "Si": [[7.57, 0.245, 8.81], [4.829, 0.186, 10.501], [7.73, 1.111, 2.225], [3.8, 7.49, 4.039], [2.216, 1.541, 9.829], [5.734, 1.627, 7.114], [1.658, 4.05, 6.077], [6.414, 2.462, 4.245], [1.069, 8.38, 3.295], [3.47, 10.157, 7.751], [0.318, 8.366, 0.382]], "Ta": [[5.012, 3.342, 1.455], [9.786, 4.917, 0.245], [10.178, 1.089, 0.206], [6.245, 8.589, 1.857], [1.11, 6.513, 8.27], [6.459, 5.944, 9.754], [2.048, 4.962, 2.731], [10.377, 9.102, 6.039], [3.986, 4.22, 8.458]]}}, "run_times": ["a learned potential's quench at 7 K/ps in LAMMPS, 4 melts to a run, 4 runs (400 to 401 atoms): 4,113 to 4,264 s each on 4 vCPUs (AMD EPYC).", "a learned potential's quench of 6 small cells in LAMMPS (79 atoms): 195 s on 4 vCPUs (AMD EPYC).", "r²SCAN relaxation, 6 runs (77 to 80 atoms): 37 to 75 s each on 16 vCPUs (AMD EPYC).", "r²SCAN single point, 6 runs (77 to 80 atoms): 9 to 37 s each on 16 vCPUs (AMD EPYC, Intel Xeon).", "HSE06 single point, 6 runs (77 to 80 atoms): 13 to 60 s each on 16 vCPUs (AMD EPYC, Intel Xeon)."]}